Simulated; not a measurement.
{"reaction": "Ru(Me-amd)2(CO)2 + Si2H6 → RuH(Me-amd)(CO)2 + CH3NC(CH3)N(CH3)SiH2SiH3", "what": "Exchange of ligands in the gas: Me-amd on Ru changes places with H on the Si of Si2H6.", "abbreviations": {"Me-amd": "N,N'-dimethylacetamidinate, C4H9N2"}, "about": "One reaction of two uncharged molecules in the gas. The first is a precursor for atomic layer or chemical vapour deposition, a fragment of one or the product of its earlier exchanges, and the other a co-reactant, etchant, by-product or radical that it may meet. Such reactions run where doses overlap, and are only analogues of those on a surface. The reaction was listed by rule, so the same pair may react faster in another way, and its molecules may never have been made. Each is taken as a monomer, though some, such as BH3 and many of Al's, dimerise. Formulas show which atoms are joined, and no multiple bonds.", "method": {"program": "PySCF 2.15.1, in Gaussian basis sets with density fitting. Elements beyond Kr have scalar-relativistic core potentials, and lighter ones no relativity.", "search": "The learned potential OrbMol-v2 searched each molecule's shapes, conformers and spins. It sought the path from random guesses with the bonds half made, and by drawing the free molecules together, and followed each saddle down on both sides. Isomers of one complex are taken to interconvert freely.", "structures": "The lowest few forms of each molecule and the lowest path's saddles were relaxed in ωB97X-D3(BJ), in def2-TZVP with def2-SVP on C and H. So were that path's intermediates, and the reactants' complex and the deepest one where the potential binds them by over 34 kJ/mol, in one whole spin. That functional also gave the harmonic vibrations (by finite differences), the dipoles, the Mayer bond orders and the Hirshfeld charges, whose free atoms are spherical, spin-restricted Hartree–Fock ones. A structure that is marked as repeated is ωB97X-V's instead, as are its vibrations.", "energies": "Single points on those structures in def2-TZVPD, with no counterpoise correction. ωB97M-V is the main method, and each molecule has the spin that is lowest in it. Open shells are unrestricted, and so is a singlet saddle, pair's complex or molecule with a partly filled d shell, where ωB97X-D3(BJ) finds that lower. Those states were tested for stability only in that functional, from which the others start. The d⁰ molecules of Cr, Ru and Os were tested too, unless a doubt says otherwise, but are taken as open shells only where all four functionals prefer that by 8 kJ/mol or more, since exact exchange favours it. Other singlet molecules are restricted and untested. r²SCAN has no exact exchange, and usually puts barriers too low. Spin–orbit coupling is left out, but for the levels of free O, OH and halogen atoms, which are from separate first-order PBE0 runs in our DFT code.", "thermal_terms": "Ideal gases at 1 bar, of rigid rotors with unscaled harmonic vibrations, each in one conformer. The entropy of modes under about 100 cm⁻¹ is damped by Grimme's formula. All the methods share these terms.", "rates": "Transition-state theory from the free reactants over each saddle, with Eckart's tunnelling. That is in series with their meeting, as hard spheres 5 Å across, and with the products' parting, by detailed balance with such a meeting (or for a single product, with its falling apart at kT/h). They're forward rates, in the limit of high pressure, with any complex in a steady state. An error of 10 kJ/mol changes one eightfold at 300 °C. The shared entropies' error can be tenfold too, and isn't in the spread."}, "known_errors": ["Against measurements on small molecules, ωB97M-V missed three of our five marks. Its reaction enthalpies are off by 7 kJ/mol on average (8%) in 27 cases with no transition metal, which passed, and by 20 (24%) in 14 with one, which missed. Its 16 rates of abstraction are off threefold on average, which passed. Its 12 other rates are off twentyfold, and their changes between like cases by 106%, which missed. The worst are its only two of transition metals: Ti(NMe2)4 with NH3 is ten million times too slow, for no known reason, and Fe(CO)4 with H2, which changes spin, 20,000 times too fast. Its 20 activation energies are off by 7 kJ/mol (42%), which missed. In that order CCSD(T), which lacks that Ti case, is off by 6%, 16%, elevenfold, eightfold and 21%. Four more cases have no calculated rate. Nearly all the rates are of silanes and germanes, and none is of Mo, W, Ru, Rh or Ir, nor of an exchange between centres, a silylation, an addition to an oxo or a transfer of O.", "In 47 random cases with a rate, most of them small, a separate search from other random starts gave one over ten times higher in 1 (2%), by 300,000 times, and over ten times lower in 2.", "DFT refines only the potential's lowest saddle for a stage, unless that fails. "], "molecules": {"Ru(Me-amd)2(CO)2": {"spin": "singlet", "reacting_bonds": ["Ru–N 2.09 Å, order 0.52; summed over that group's 2 donor atoms, 1.02"], "charges_e": ["Ru +0.42"], "dipole_D": 4.55, "symmetry_number": 2}, "Si2H6": {"spin": "singlet", "reacting_bonds": ["Si–H 1.49 Å, order 0.95"], "charges_e": ["Si +0.20"], "dipole_D": 0.0, "symmetry_number": 6}, "RuH(Me-amd)(CO)2": {"repeated": "So it was repeated in ωB97X-V, which gave any structure and vibrations here. ", "spin": "singlet", "reacting_bonds": ["Ru–H 1.54 Å, order 0.95"], "charges_e": ["Ru +0.34"], "dipole_D": 4.01, "symmetry_number": 1}, "CH3NC(CH3)N(CH3)SiH2SiH3": {"spin": "singlet", "reacting_bonds": ["Si–N 1.77 Å, order 0.96; summed over that group's 2 donor atoms, 1.12"], "charges_e": ["Si +0.25"], "dipole_D": 3.74, "symmetry_number": 1}}, "reaction_enthalpy_at_298_K_kJ_mol": {"ωB97M-V": 6.2, "PW6B95-D3(BJ)": 7.5, "PBE0-D3(BJ)": 7.5, "r²SCAN-D4": 13.1, "range": "6.9 kJ/mol, 80% of their mean size", "signs": "agree"}, "of_which_zero_point_kJ_mol": 4.8, "reaction_entropy_at_298_K_J_mol_K": 26.8, "ωB97M-V_reaction_free_energy_at_1_bar_kJ_mol": {"100 °C": -4.6, "200 °C": -8.3, "300 °C": -12.2, "400 °C": -16.2}, "paths": [{"whole_spin": "singlet", "tries": 328, "path": "The lowest found. A lower one may exist.", "stages": [{"saddle_between": "the reactants' complex and an intermediate with both the old and the new bonds, by descents on the potential, whose saddle is like this one", "imaginary_mode_cm-1": "128i", "enthalpy_over_the_free_reactants_at_298_K_kJ_mol": {"ωB97M-V": 57.2, "PW6B95-D3(BJ)": 55.3, "PBE0-D3(BJ)": 57.2, "r²SCAN-D4": 56.3, "range": "1.9 kJ/mol, 3% of their mean size", "signs": "agree"}, "of_which_zero_point_kJ_mol": 8.6, "entropy_at_298_K_J_mol_K": -188.5, "parting": ["Ru–N 2.07 Å, order 0.51; summed over that group's 2 donor atoms, 0.67", "Si–H 1.49 Å, order 0.81"], "forming": ["Ru–H 2.20 Å, order 0.10", "Si–N 2.75 Å, order 0.06"], "charge_on_the_first_reactants_atoms_e": 0.12, "structure_Å": "Ru 0.00 0.00 0.00; C -2.18 1.39 2.08; H -2.16 2.25 1.39; H -3.17 0.92 2.00; H -2.06 1.79 3.10; N -1.11 0.50 1.72; C -0.86 -0.66 2.30; C -1.62 -1.21 3.47; H -2.05 -0.40 4.08; H -0.97 -1.83 4.11; H -2.44 -1.85 3.11; N 0.10 -1.30 1.65; C 0.46 -2.68 1.85; H -0.22 -3.38 1.33; H 1.47 -2.86 1.45; H 0.48 -2.95 2.92; C -4.05 0.45 -0.77; H -4.42 1.39 -0.32; H -4.58 0.32 -1.74; H -4.39 -0.37 -0.12; N -2.61 0.40 -0.91; C -1.99 1.45 -1.40; C -2.75 2.60 -2.04; H -3.34 3.11 -1.27; H -2.09 3.34 -2.51; H -3.45 2.22 -2.79; N -0.67 1.46 -1.30; C 0.17 2.45 -1.95; H -0.14 2.65 -2.99; H 0.19 3.42 -1.41; H 1.20 2.08 -2.00; C 1.41 0.97 0.58; O 2.30 1.59 0.96; C 1.06 -0.81 -1.34; O 1.72 -1.31 -2.12; Si -2.10 -1.11 -3.47; H -3.38 -0.38 -3.68; H -1.95 -2.07 -4.61; H -0.97 -0.16 -3.54; Si -2.13 -2.26 -1.45; H -1.79 -3.70 -1.71; H -3.45 -2.27 -0.78; H -1.08 -1.87 -0.47"}, {"saddle_between": "an intermediate with both the old and the new bonds and the products' complex, by descents on the potential, whose saddle is like this one", "imaginary_mode_cm-1": "77i", "enthalpy_over_the_free_reactants_at_298_K_kJ_mol": {"ωB97M-V": 62.7, "PW6B95-D3(BJ)": 68.9, "PBE0-D3(BJ)": 63.7, "r²SCAN-D4": 69.1, "range": "6.4 kJ/mol, 10% of their mean size", "signs": "agree"}, "of_which_zero_point_kJ_mol": 13.7, "entropy_at_298_K_J_mol_K": -224.0, "parting": ["Ru–N 2.10 Å, order 0.48; summed over that group's 2 donor atoms, 0.85", "Si–H 1.78 Å, order 0.33"], "forming": ["Ru–H 1.64 Å, order 0.55", "Si–N 1.96 Å, order 0.58"], "other_bonds_between_the_two": ["Ru–Si 2.61 Å, order 0.35"], "charge_on_the_first_reactants_atoms_e": 0.14, "structure_Å": "Ru 0.00 0.00 0.00; C -2.44 3.23 2.66; H -2.84 3.96 1.93; H -3.32 2.73 3.12; H -1.95 3.82 3.45; N -1.55 2.32 1.97; C -0.87 1.44 2.66; C -1.02 1.34 4.18; H -0.20 1.88 4.69; H -1.00 0.30 4.52; H -1.97 1.79 4.51; N 0.00 0.60 2.06; C 0.83 -0.22 2.93; H 0.32 -1.12 3.32; H 1.71 -0.59 2.38; H 1.23 0.33 3.79; C -3.28 -0.20 0.31; H -3.41 0.04 1.38; H -4.16 0.17 -0.24; H -3.24 -1.29 0.20; N -2.06 0.39 -0.17; C -1.91 1.63 -0.47; C -2.97 2.66 -0.62; H -2.58 3.66 -0.39; H -3.33 2.66 -1.66; H -3.81 2.46 0.06; N -0.58 1.87 -0.84; C 0.00 3.18 -0.57; H -0.37 3.94 -1.28; H -0.24 3.47 0.46; H 1.09 3.12 -0.69; C 1.88 0.12 -0.04; O 3.02 0.25 -0.04; C 0.06 -1.83 0.48; O 0.07 -2.94 0.72; Si 1.33 -0.66 -3.62; H 1.70 -0.25 -5.01; H 0.60 -1.96 -3.70; H 2.61 -0.93 -2.89; Si 0.05 0.93 -2.44; H -0.26 -0.56 -1.51; H -1.26 0.94 -3.16; H 0.88 2.14 -2.74"}], "lowest_complexes_found": [{"what": "the products' complex", "enthalpy_over_the_free_reactants_at_298_K_kJ_mol": {"ωB97M-V": -72.8, "PW6B95-D3(BJ)": -70.0, "PBE0-D3(BJ)": -73.9, "r²SCAN-D4": -58.2, "range": "15.7 kJ/mol, 23% of their mean size", "signs": "agree"}, "entropy_at_298_K_J_mol_K": -189.8, "parting": ["Ru–N 3.94 Å, order 0.00", "Si–H 4.14 Å, order 0.00"], "forming": ["Ru–H 1.60 Å, order 0.88", "Si–N 1.78 Å, order 0.95; summed over that group's 2 donor atoms, 1.08"], "other_bonds_between_the_two": ["Ru–Si 2.67 Å, order 0.34", "Ru–H 1.77 Å, order 0.34"], "charge_on_the_first_reactants_atoms_e": 0.11}, {"what": "an intermediate with both the old and the new bonds", "enthalpy_over_the_free_reactants_at_298_K_kJ_mol": {"ωB97M-V": -10.6, "PW6B95-D3(BJ)": -12.0, "PBE0-D3(BJ)": -10.3, "r²SCAN-D4": 0.3, "range": "12.3 kJ/mol, 148% of their mean size", "signs": "too near zero to tell"}, "entropy_at_298_K_J_mol_K": -203.2, "parting": ["Ru–N 2.14 Å, order 0.36", "Si–H 1.67 Å, order 0.42"], "forming": ["Ru–H 1.67 Å, order 0.50", "Si–N 1.96 Å, order 0.64"], "other_bonds_between_the_two": ["Ru–Si 2.71 Å, order 0.36"], "charge_on_the_first_reactants_atoms_e": 0.24}]}], "rates": {"°C": [100, 200, 300, 400], "log10_rate_constant_cm3_per_molecule_and_s": {"ωB97M-V": [-26.7, -24.5, -23.0, -21.9], "PW6B95-D3(BJ)": [-27.6, -25.2, -23.6, -22.4], "PBE0-D3(BJ)": [-26.9, -24.6, -23.1, -22.0], "r²SCAN-D4": [-27.6, -25.2, -23.6, -22.4], "range": [0.9, 0.7, 0.6, 0.5]}, "ωB97M-V_log10_chance_per_collision": [-17.2, -15.1, -13.6, -12.5], "ωB97M-V_limited_at_300_°C_by": "a saddle", "ωB97M-V_tunnelling_factor_at_the_highest_saddle": [1.0, 1.0, 1.0, 1.0]}, "run_times": ["search over shapes, conformers and spins, with the learned potential OrbMol-v2 (35 atoms): 506 s on 16 vCPUs (AMD EPYC).", "ωB97X-D3(BJ) relaxations and vibrations, and single points in four functionals, in PySCF (35 atoms): 7,007 s on 32 vCPUs (AMD EPYC).", "search over shapes, conformers and spins, with the learned potential OrbMol-v2, 3 runs (8 to 22 atoms): 16 to 134 s each on 4 vCPUs (AMD EPYC, Intel Xeon).", "ωB97X-D3(BJ) relaxations and vibrations, and single points in four functionals, in PySCF (8 atoms): 60 s on 4 vCPUs (AMD EPYC).", "ωB97X-D3(BJ) relaxations and vibrations, and single points in four functionals, in PySCF (21 atoms): 1,867 s on 16 vCPUs (AMD EPYC).", "ωB97X-D3(BJ) relaxations and vibrations, and single points in four functionals, in PySCF (22 atoms): 1,757 s on 8 vCPUs (AMD EPYC).", "search for a reaction's path, with the learned potential OrbMol-v2 (43 atoms): 3,771 s on 16 vCPUs (AMD EPYC).", "ωB97X-D3(BJ) saddle search and vibrations, and single points in four functionals, in PySCF, 2 runs (43 atoms): 12,631 to 12,923 s each on 32 vCPUs (AMD EPYC, Intel Xeon).", "ωB97X-D3(BJ) relaxation of a complex, its vibrations, and single points in four functionals, in PySCF, 2 runs (43 atoms): 16,291 to 23,713 s each on 32 vCPUs (AMD EPYC, Intel Xeon).", "search for a reaction's path, with the learned potential OrbMol-v2 (43 atoms): 3,376 s on 32 vCPUs (AMD EPYC).", "ωB97X-V relaxations and vibrations, and single points in four functionals, in PySCF (21 atoms): 2,650 s on 32 vCPUs (AMD EPYC)."]}